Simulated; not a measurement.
{"property": "how strain changes a point defect's energies", "host": "wurtzite GaN", "formula": "GaN", "defect": "F on a site of N paired with an interstitial F", "symbol": "F_N–F_i", "method": "Plane-wave PAW DFT, in a supercell of 156 sites with one k-point away from Γ, Gaussian smearing of 0.01 eV and no symmetry, at 0 K and without vibrations, dispersion or spin–orbit coupling. Each charge starts from its own lowest site, structure and spin, which a search of many sites, rebonded shapes and random moves had found in r²SCAN and HSE06, without strain and with an older build. HSE06 relaxed the atoms to 0.005 eV/Å without strain, and to 0.01 at each strain of the series. DD-r²SCAN and r²SCAN each moved the atoms again, without strain. Each method has its own lattice and elastic constants, and its cutoff's middle is 510 eV in HSE06, 570 eV in DD-r²SCAN and 570 eV in r²SCAN. DD-r²SCAN is a dielectric-dependent global hybrid on r²SCAN, whose 18.4% of exact exchange is the inverse of r²SCAN's optical permittivity. G₀W₀ gives only the slope of the host's gap, on r²SCAN's orbitals and lattice and among 6×6×2 k-points, and warned that its gap or screening isn't converged. Each relaxed cell was searched for lower electronic states. A strained one starts from the unstrained structure and magnetic order, so another form may come lower under strain. Dipoles come from the stress less the perfect supercell's, averaged over the defect's own symmetry. Charged formation energies have Kumagai and Oba's correction, with r²SCAN's static permittivity and its slope in the strain. Their dipoles take the band edge's own slope, in place of the program's estimated offset.", "known_error": "Against measurements, and as a share of their mean size, HSE06 missed the volumes of 12 dopants in Si, Ge, GaAs and diamond by 20% on average, the pressure shifts of 16 levels in Si, Ge, GaAs and InP by 19%, and the traceless dipoles of 6 defects in Si and diamond by 26%, with every clear sign right. Most of those levels' shifts are largely the band's own. No other host was checked, and so no oxide or nitride.", "definitions": "Strain and stress are positive in tension. The conventional cell's a lies along x and its b in the plane of x and y, and tensors are listed as xx, yy, zz, yz, xz and xy. The elastic dipole is minus the formation energy's slope in the strain, with the atoms' chemical potentials fixed. The relaxation volume is that energy's slope in the pressure, where 1 Å³ is 6.24 meV/GPa. It's the crystal's change of volume at a fixed number of sites. An atom's listed neighbours are only its nearest, and may leave out bonds that are over about a tenth longer. A charged defect's values depend on where its electrons go, and have the Fermi level tied to the valence band's top unless they name the conduction band. Where a strain splits either edge, dipoles and slopes take its mean, while the series takes the highest valence state and the lowest conduction one. Under biaxial strain the crystal is a film on the named plane with a free face, and under uniaxial stress a bar along the named direction with free sides, both by linear elasticity. Slopes are for the printed orientation under each equivalent plane or direction. The series takes at each sign the one that lowers the energy most, as if the defect could turn. The values hold only for the printed form and its copies under the host's symmetry. Any form on an unlike site or along an unlike bond (basal instead of along c, or the reverse) wasn't strained, though it can lie close in energy and have slopes of the other sign.", "notes": ["At a biaxial strain of -2% in HSE06, the charge +1 may have changed its form, as an atom moved 0.44 Å."], "host_crystal": {"space_group": "P6_3mc", "a_b_c_Å": {"HSE06": [3.185, 3.185, 5.178], "DD-r²SCAN": [3.171, 3.171, 5.157], "r²SCAN": [3.184, 3.184, 5.184]}, "volume_per_atom_Å3": {"HSE06": 11.37, "DD-r²SCAN": 11.23, "r²SCAN": 11.38}, "bulk_modulus_GPa": {"HSE06": 199, "DD-r²SCAN": 209, "r²SCAN": 196}, "elastic_constants_in_HSE06_GPa": {"C11": 368, "C12": 134, "C13": 96, "C33": 402, "C44": 101, "C66": 117}, "band_gap_eV": {"HSE06": 3.22, "DD-r²SCAN": 3.81, "r²SCAN": 2.37}, "gap_under_pressure_meV_per_GPa": {"HSE06": 38.6, "DD-r²SCAN": 37.6, "r²SCAN": 35.7, "G₀W₀": 46.2}, "dipole_to_add_per_unit_charge_for_the_conduction_band_in_HSE06_eV": [5.9, 5.9, 11.2, 0.0, 0.0, 0.0]}, "states": [{"charge": 1, "net_spin_μB": 0, "structure_in_HSE06": {"point_group_within_0.1_Å": "1", "in_words": "One F lies between the sites, with 2 Ga at 1.92 Å and 1 F at 2.13 Å. One F lies between the sites, with 2 Ga at 1.85 to 1.90 Å and 1 F at 2.13 Å. A site of N, which in the perfect crystal has 4 neighbours at a mean 1.95 Å, is empty, with 4 Ga at 2.24 to 2.37 Å from its middle. The host's other largest moves are Ga by 0.43 Å, Ga by 0.35 Å, Ga by 0.30 Å and Ga by 0.30 Å.", "nearest_atoms_Å": ["F -0.86 0.08 -0.58", "F 0.86 -0.24 0.62", "Ga 1.97 1.23 0.76", "Ga 0.04 -1.96 0.71", "Ga -0.07 0.17 -2.33", "Ga -1.87 1.18 0.63"]}, "Bader_charges_and_volumes_in_HSE06": "F -0.82 e and 10.7 Å³; F -0.82 e and 10.6 Å³; the perfect host's Ga +1.69 e and 9.1 Å³; the perfect host's N -1.69 e and 13.7 Å³", "elastic_dipole_eV": {"HSE06": [20.7, 15.3, 12.9, -1.0, 3.1, -0.4], "DD-r²SCAN": [21.1, 15.4, 12.9, -1.0, 3.2, -0.3], "r²SCAN": [20.8, 15.2, 12.5, -0.9, 3.0, -0.2]}, "relaxation_volume_Å3": {"HSE06": 13.1, "DD-r²SCAN": 12.6, "r²SCAN": 13.2}, "relaxation_volume_with_the_Fermi_level_at_the_conduction_band_Å3": {"HSE06": 19.3, "DD-r²SCAN": 18.7, "r²SCAN": 18.9}, "slopes_of_the_formation_energy": {"meV_per_%_of_biaxial_strain": {"(0 0 1)": {"HSE06": -298, "DD-r²SCAN": -303, "r²SCAN": -301}}, "meV_per_%_of_strain_under_uniaxial_stress": {"[1 0 0]": {"HSE06": -137, "DD-r²SCAN": -140, "r²SCAN": -139}, "[1 1 0]": {"HSE06": -79, "DD-r²SCAN": -79, "r²SCAN": -81}, "[0 1 0]": {"HSE06": -88, "DD-r²SCAN": -87, "r²SCAN": -85}}}}], "agreement_of_the_methods": "Each of the defect's volumes and slopes has 3 methods. Of the 6 that aren't close to zero, they agree on every sign, and their range is a median 3% of the largest size.", "series_in_HSE06": {"hydrostatic_pressure": {"volume_change_%": [-1.5, 0.0, 1.5], "pressure_GPa": [3.09, 0.0, -2.88], "band_gap_eV": [3.341, 3.225, 3.11], "charge_+1": {"change_in_formation_energy_meV": [247, 0, -242], "the_same_at_the_conduction_band_meV": [363, 0, -357], "mean_distance_from_F_to_its_2_nearest_Ga_Å": [1.895, 1.898, 1.901]}}, "biaxial_strain_on_(0 0 1)": {"strain_%": [-2.0, -1.0, 0.0, 1.0, 2.0], "stress_GPa": [-9.77, -4.71, 0.0, 4.37, 8.4], "volume_change_per_unit_strain": 1.52, "band_gap_eV": [3.321, 3.282, 3.225, 3.094, 2.944], "rise_of_the_valence_top_beyond_its_mean_slope_meV": [15, 4, 0, 62, 137], "charge_+1": {"change_in_formation_energy_meV": [560, 293, 0, -243, -483], "the_same_at_the_conduction_band_meV": [656, 350, 0, -374, -764], "mean_distance_from_F_to_its_2_nearest_Ga_Å": [1.917, 1.896, 1.898, 1.906, 1.917]}}, "uniaxial_stress_along_[1 0 0]_unless_another_is_named": {"strain_%": [-1.0, 0.0, 1.0], "stress_GPa": [-3.15, 0.0, 3.02], "volume_change_per_unit_strain": 0.52, "band_gap_eV": [3.206, 3.225, 3.166], "rise_of_the_valence_top_beyond_its_mean_slope_meV": [39, 0, 36], "charge_+1": {"direction": ["[1 1 0]", null, "[1 0 0]"], "change_in_formation_energy_meV": [115, 0, -105], "the_same_at_the_conduction_band_meV": [96, 0, -164], "mean_distance_from_F_to_its_2_nearest_Ga_Å": [1.892, 1.898, 1.902]}}}, "run_times": ["HSE06 relaxation and search for lower states of the perfect supercell, in the DFT code (156 atoms): 30 s on one H200.", "HSE06 relaxation and search for lower states, in the DFT code (157 atoms): 31 s on one H100.", "HSE06 relaxations and searches for lower states under strain of the perfect supercell, in the DFT code, 3 runs (156 atoms): 46 to 88 s each on one H200.", "HSE06 relaxations and searches for lower states under strain of the perfect supercell, in the DFT code (156 atoms): 52 s on one H100.", "HSE06 relaxations and searches for lower states under strain, in the DFT code (157 atoms): 189 s on one H100.", "DD-r²SCAN relaxation and search for lower states of the perfect supercell, in the DFT code (156 atoms): 40 s on one H200.", "DD-r²SCAN relaxation and search for lower states, in the DFT code (157 atoms): 39 s on one H100.", "r²SCAN relaxation and search for lower states of the perfect supercell, in the DFT code (156 atoms): 181 s on 8 vCPUs (AMD EPYC).", "r²SCAN relaxation and search for lower states, in the DFT code (157 atoms): 121 s on 8 vCPUs (AMD EPYC)."]}